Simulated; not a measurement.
{"subject": "a clean grain boundary", "material": "WSi2 (C11b)", "boundary": "(115)[1-10] symmetric tilt boundary", "method": "Plane-wave PAW DFT in our DFT code, at 0 K, without vibrations or spin–orbit coupling. The cell is a periodic bicrystal of 114 atoms, with two equivalent boundaries about 13 Å apart. r²SCAN relaxed its atoms (to 0.01 eV/Å, from a shaken start in place of the program's test for saddles) and its third vector, with the other two held at r²SCAN's bulk lattice. The boundary's energy is the bicrystal's excess over the perfect crystal, on the same k-points in the plane. The work of separation is the energy to part one boundary into two faces in the same repeat, so it has no plastic work and no larger reconstruction. The faces are as the cut leaves them, and may keep part of the boundary. r²SCAN relaxed the faces on a coarser mesh, and their energy is on the bicrystal's. The values in PBEsol and RPBE are single points on r²SCAN's structures, scaled evenly to each method's own bulk volume. The bicrystal's mesh has 56 k-points, a Gaussian smearing of 0.15 eV is extrapolated to none, and the smooth cutoff's middle is 450 eV in r²SCAN, 450 eV in PBEsol and 450 eV in RPBE. The search for lower electronic states was on for these energies.", "search": "Potentials only proposed the structures. 708 trials, many with annealing, varied the grains' slide and the boundary's number of atoms, in repeats of up to 2 coincidence cells, at the crystal's own composition. Most ran on the learned potential NEP89, and the learned potential PET-MAD ranked the best. The first two searches, which were independent, ended on the same energy. r²SCAN relaxed 4 candidates, and this is the lowest that ended soundly, or the simplest within 0.003 J/m² plus 0.7% of it. The cut is the weakest that the potential found among 102 flat and wavy ones, with the two weakest compared in r²SCAN.", "lab_check": "Our energies of conducting compounds' boundaries have no lab check, as we found no usable measurement.", "our_tests": "These are of samples from all our crystals. Of 62 boundaries searched again, about three times as long and from other seeds, 4 fell by 3 to 5% in energy and no other by over 1%. In 30, grains 1.7 times as thick changed the energy by 1.3% on average (at most 6.5%), and the excess volume by 0.03 Å (10% of its mean). Relaxing 13 again, with no symmetry and the program's own tolerances and test for saddles, left 12 within 0.5%, while one grain of the other transformed. On six, VASP's r²SCAN was within 3% of our DFT code's in the work of separation, and in the energy within 4%, or 0.003 J/m² for a twin of 0.02.", "doubts": ["Its work of separation is an upper bound, as a larger repeat or a further search may find a weaker cut.", "Some of these results are doubtful; see the notes after them."], "geometry": {"relation": "The upper grain is the lower one turned by 180° about the boundary's normal.", "disorientation_deg": 69, "lower_grain's_directions": {"x": "[1-10]", "y": "[55-2]"}, "r²SCAN_lattice_constants_A": [3.212, 3.212, 7.804], "in_series": ["symmetric tilt about [1-10], at 69° (the tilt angle, which is 0° on (001))"]}, "boundary_energy_J_m2": {"r²SCAN": 2.174, "PBEsol": 2.088, "RPBE": 1.901}, "work_of_separation_J_m2": {"r²SCAN": 3.34, "PBEsol": 3.72, "RPBE": 2.83}, "agreement": "The methods agree on the sign of the boundary's energy, and span 13% of r²SCAN's value. The methods agree on the sign of the work of separation, and span 27% of r²SCAN's value.", "r²SCAN_form": {"about": "A bond joins unlike atoms within 3.27 Å, so any between like atoms go uncounted. An atom is disturbed if its nearest shells, of twelve or more atoms, lie, as a root mean square, over a tenth of the shortest bond from their places in either grain. A hole's radius is the distance from its middle to the nearest nucleus. Counts are for one boundary.", "excess_volume_A3_per_A2": 0.29, "repeat_in_coincidence_cells": 1, "repeat's_area_A2": 62.6, "the_boundary's_plane_is": "a mirror", "disturbed_atoms_per_nm2": 35.2, "net_bonds_missing_per_nm2": 16.0, "bonds_cut_in_separation_per_nm2": 25.6, "shortest_distances_A": {"bicrystal": {"Si–Si": 2.3, "Si–W": 2.48, "W–W": 2.65}, "bulk": {"Si–Si": 2.58, "Si–W": 2.61, "W–W": 3.21}}, "roomiest_hole's_radius_A": {"bicrystal": 2.08, "bulk": 1.74}}, "r²SCAN_sites": {"about": "The 12 most disturbed of the boundary's unlike sites, and then the bulk's.", "columns": ["element", "height_over_the_boundary_A", "in_each_repeat", "bonds", "shortest_bond_A", "mean_bond_A", "voronoi_volume_A3", "bader_charge_e"], "rows": [["Si", 0.0, 1, 3, 2.5, 2.5, 13.0, 0.03], ["Si", 0.0, 1, 3, 2.55, 2.56, 16.1, -0.19], ["W", 0.0, 1, 10, 2.51, 2.59, 13.3, 0.08], ["W", 0.0, 1, 10, 2.58, 2.73, 15.6, 0.22], ["Si", 0.0, 1, 3, 2.58, 2.64, 14.6, -0.01], ["Si", 1.17, 2, 4, 2.51, 2.57, 13.2, -0.07], ["Si", 0.0, 1, 7, 2.54, 2.66, 14.1, -0.13], ["W", 1.75, 2, 8, 2.5, 2.55, 14.5, 0.04], ["Si", 1.32, 2, 4, 2.52, 2.65, 15.2, -0.13], ["Si", 1.24, 2, 4, 2.55, 2.57, 14.2, -0.08], ["W", 1.32, 2, 8, 2.48, 2.58, 13.6, 0.05], ["Si", 2.1, 2, 5, 2.58, 2.59, 13.0, -0.02], ["W", "bulk", null, 10, 2.61, 2.61, 13.4, 0.1], ["Si", "bulk", null, 5, 2.61, 2.61, 13.4, -0.05]]}, "r²SCAN_other_forms": [{"repeat_in_coincidence_cells": 1, "boundary_energy_J_m2": 2.236, "excess_volume_A3_per_A2": 0.25}, {"repeat_in_coincidence_cells": 1, "boundary_energy_J_m2": 2.274, "excess_volume_A3_per_A2": 0.39}], "r²SCAN_structure": {"about": "The relaxed bicrystal, in Cartesian Å. One boundary lies at z = 12.51, and the other at about 0.", "cell": [[4.542, 0.0, 0.0], [2.271, 13.778, 0.0], [0.0, 0.0, 25.013]], "atoms": ["Si 2.72 0.92 0.00", "Si 0.67 1.97 0.00", "Si 4.57 9.56 0.00", "Si 4.56 6.94 0.00", "W 4.61 12.14 0.00", "W 4.57 4.39 0.00", "Si 2.32 3.74 1.17", "Si 2.28 8.80 1.24", "Si 2.31 11.63 1.32", "W 2.28 6.25 1.32", "W 4.49 0.34 1.75", "Si 4.52 2.90 2.10", "W 4.55 8.18 2.29", "Si 4.55 5.55 2.30", "Si 4.56 10.78 2.40", "Si 4.53 13.46 2.67", "W 2.27 2.22 3.17", "Si 2.27 4.81 3.41", "Si 2.28 7.45 3.49", "W 2.28 10.04 3.52", "Si 2.26 12.65 3.81", "Si 4.53 1.44 4.14", "W 4.54 4.07 4.44", "Si 4.54 6.68 4.57", "Si 4.55 9.34 4.65", "W 4.54 11.91 4.84", "Si 2.27 0.71 5.21", "Si 2.27 3.30 5.47", "W 2.27 5.96 5.67", "Si 2.27 8.58 5.77", "Si 2.27 11.20 5.94", "W 0.00 0.00 6.25", "Si 4.54 2.58 6.57", "Si 4.54 5.20 6.73", "W 4.54 7.82 6.84", "Si 4.54 10.47 7.03", "Si 4.54 13.07 7.30", "W 2.28 1.87 7.67", "Si 2.26 4.44 7.86", "Si 2.27 7.10 7.94", "W 2.27 9.71 8.06", "Si 2.28 12.34 8.37", "Si 4.55 1.13 8.70", "W 4.53 3.74 8.99", "Si 4.53 6.33 9.02", "Si 4.54 8.97 9.10", "W 4.54 11.55 9.34", "Si 2.29 0.32 9.84", "Si 2.25 3.00 10.11", "Si 2.26 8.23 10.21", "W 2.26 5.59 10.22", "Si 2.30 10.87 10.40", "W 2.32 13.44 10.76", "W 4.53 7.53 11.18", "Si 4.51 2.14 11.18", "Si 4.53 4.98 11.26", "Si 4.49 10.03 11.34", "Si 6.14 11.80 12.51", "Si 2.24 4.22 12.51", "Si 2.26 6.84 12.51", "W 2.20 1.64 12.51", "W 2.25 9.38 12.51", "Si 4.09 12.86 12.51", "Si 4.49 10.03 13.68", "Si 4.53 4.98 13.75", "Si 4.51 2.14 13.83", "W 4.53 7.53 13.83", "W 2.32 13.44 14.26", "Si 2.30 10.87 14.61", "W 2.26 5.59 14.79", "Si 2.26 8.23 14.81", "Si 2.25 3.00 14.91", "Si 2.29 0.32 15.17", "W 4.54 11.55 15.67", "Si 4.54 8.97 15.91", "Si 4.53 6.33 16.00", "W 4.53 3.74 16.02", "Si 4.55 1.13 16.32", "Si 2.28 12.34 16.65", "W 2.27 9.71 16.95", "Si 2.27 7.10 17.08", "Si 2.26 4.44 17.16", "W 2.28 1.87 17.34", "Si 4.54 13.07 17.72", "Si 4.54 10.47 17.98", "W 4.54 7.82 18.18", "Si 4.54 5.20 18.28", "Si 4.54 2.58 18.44", "W 0.00 0.00 18.76", "Si 2.27 11.20 19.08", "Si 2.27 8.58 19.24", "W 2.27 5.96 19.34", "Si 2.27 3.30 19.54", "Si 2.27 0.71 19.80", "W 4.54 11.91 20.18", "Si 4.55 9.34 20.36", "Si 4.54 6.68 20.44", "W 4.54 4.07 20.57", "Si 4.53 1.44 20.87", "Si 2.26 12.65 21.20", "W 2.28 10.04 21.50", "Si 2.28 7.45 21.52", "Si 2.27 4.81 21.61", "W 2.27 2.22 21.85", "Si 4.53 13.46 22.35", "Si 4.56 10.78 22.61", "Si 4.55 5.55 22.71", "W 4.55 8.18 22.73", "Si 4.52 2.90 22.91", "W 4.49 0.34 23.26", "W 2.28 6.25 23.69", "Si 2.31 11.63 23.69", "Si 2.28 8.80 23.77", "Si 2.32 3.74 23.84"]}, "notes_on_the_results": {"doubts": ["With all its atoms free, the cleaved cell's thin grains or its second boundary changed, and r²SCAN's work of separation was 3.31 J/m². So the half of it around that boundary was held, which can leave the work a few per cent high.", "On the final mesh the cleaved cell has a force of 0.6 eV/Å left, counting its held atoms.", "In r²SCAN the cleaved cell is spin-polarised."]}, "run_times": ["search for the boundary's low forms, on the learned potential NEP89 (in LAMMPS) and the learned potential PET-MAD, 2 runs: 526 to 890 s each on 16 vCPUs (AMD EPYC).", "r²SCAN relaxation of the bulk, in our DFT code (3 atoms): 136 s on 16 vCPUs (AMD EPYC).", "r²SCAN relaxation of one form of the boundary, with single points of it and of the perfect crystal, in our DFT code, 3 runs (114 atoms): 341 to 658 s each on 16 vCPUs (AMD EPYC, Intel Xeon).", "r²SCAN relaxation of one form of the boundary, with single points of it and of the perfect crystal, in our DFT code (222 atoms): 1,122 s on 32 vCPUs (Intel Xeon).", "r²SCAN single points of the bicrystal and the perfect crystal, in our DFT code, 3 runs (114 atoms): 445 to 826 s each on 32 vCPUs (AMD EPYC, Intel Xeon).", "search for the weakest cut, on the learned potential PET-MAD, 2 runs (114 atoms): 180 to 233 s each on 16 vCPUs (AMD EPYC).", "r²SCAN relaxation and single point of the cleaved cell, in our DFT code, 4 runs (114 atoms): 1,046 to 2,402 s each on 32 vCPUs (AMD EPYC, Intel Xeon).", "PBEsol relaxation of the bulk, in our DFT code (3 atoms): 106 s on 16 vCPUs (AMD EPYC).", "PBEsol single points of the bicrystal and the perfect crystal, in our DFT code (114 atoms): 519 s on 16 vCPUs (Intel Xeon).", "PBEsol single point of the cleaved cell, in our DFT code (114 atoms): 279 s on 32 vCPUs (AMD EPYC).", "RPBE relaxation of the bulk, in our DFT code (3 atoms): 105 s on 16 vCPUs (AMD EPYC).", "RPBE single points of the bicrystal and the perfect crystal, in our DFT code (114 atoms): 406 s on 16 vCPUs (AMD EPYC).", "RPBE single point of the cleaved cell, in our DFT code (114 atoms): 337 s on 32 vCPUs (AMD EPYC)."]}